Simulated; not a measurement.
{"subject": "Segregation of Sn to the Σ3 (112)[1-10] symmetric tilt boundary of Rh (fcc)", "series": ["Guests at the Σ3 (112)[1-10] symmetric tilt boundary of Rh (fcc), in which the guest changes", "Sn at the grain boundaries of Rh (fcc), in which the boundary changes", "Sn at the Σ3 (112)[1-10] symmetric tilt boundary of fcc metals, in which the host changes"], "method": "Plane-wave PAW r²SCAN, at a cutoff of 450 eV, with no spin–orbit coupling, zero-point energy or entropy. The periodic cell has 128 sites and one guest for every 0.71 nm² of the boundary, 8.5 Å from its images. Its size is fixed, and its second boundary, whose atoms are held, is 12.6 Å away. The learned potential PET-MAD proposed forms at the boundary from 20 starts. r²SCAN relaxed 5 of those forms, mostly the likeliest to be lowest. The perfect crystal, in a cell of 108 sites, was searched likewise. The starts had the guest both on sites and in holes, and an atom that it replaces goes to the perfect crystal. A guest beside a vacancy wasn't tried, and a large one may lie lower there. Relaxations ran to 0.015 eV/Å, looser than the program's default, on 5 k-points with a Gaussian smearing of 0.25 eV. Each energy is a single point on 33 k-points, at a smearing of 0.15 eV, with a search for lower electronic states, extrapolated to no smearing. In those the program solves a few k-points and interpolates to the rest, which isn't its default, and the search's trials take a coarser mesh. The other cells' meshes are about as dense. The other methods are such single points on r²SCAN's lowest structures, scaled to their own volume of Rh: PBEsol (360 eV, lengths × 0.9943) and RPBE (360 eV, lengths × 1.0142). Neighbours are an element's atoms up to 1.25 times as far as its nearest. A segregation energy is a form's energy less that of the guest's lowest form in the perfect crystal, so a negative one means that the boundary binds it. Whether the guest would dissolve or precipitate isn't tested.", "known_errors": "In our tests on 14 cases in metals, twice the area moved the lowest segregation energy by 0.04 eV on average (6% of the mean size, and at most 0.20 eV), and the change in the work of separation by 0.05 eV on average (5% of the mean size, and at most 0.39 eV). Harder searches on other potentials found a form over 0.05 eV lower, in the bulk or at the boundary, in none of 40 random cases, and on the faces in 1 of 40.", "lab_check": "This sort missed its lab check, of segregation energies in metals. Differences between guests' enthalpies in one metal were off by 0.43 eV, or 139% of their measured size. The median of three of our higher-energy boundaries stood for a polycrystal. Ours is the lowest site's energy at 0 K, while a measurement is made hot, and averages over many sites.", "clean_boundary": {"method": "r²SCAN", "crystal": "fcc", "sigma": 3, "disorientation_deg": 60.0, "energy_J_m2": 0.969, "excess_volume_A": 0.21, "work_of_separation_J_m2": 4.25, "roomiest_hole_radius_A": 2.03, "roomiest_hole_radius_in_the_bulk_A": 1.9, "repeat_in_coincidence_cells": 1, "found_by": "A search of 2,551 trials on interatomic potentials, ranked by the learned PET-MAD, varied the grains' slide, the boundary's number of atoms and its repeat, at the crystal's composition. r²SCAN relaxed the lowest candidates, and this is the lowest of those that ended soundly, or the simplest that ties with it."}, "in_the_perfect_crystal": [{"form": "in place of Rh", "r²SCAN": {"site_without_the_guest": {"neighbours": "12 Rh at a mean 2.69 Å", "Voronoi_volume_A3": 13.7}, "guest_to_neighbours_A": {"Rh": [2.73, 2.73, 2.73, 2.73, 2.73, 2.73, 2.73, 2.73, 2.73, 2.73, 2.73, 2.73]}, "guest_Voronoi_volume_A3": 14.4, "largest_move_of_the_host_A": 0.04, "guest_Bader_charge_e": 0.91}}], "at_the_boundary": [{"form": "in place of Rh, 2.0 Å from the plane (the roomiest site)", "such_places_per_nm2": 11.31, "r²SCAN": {"site_without_the_guest": {"neighbours": "11 Rh at a mean 2.70 Å", "Voronoi_volume_A3": 14.8}, "guest_to_neighbours_A": {"Rh": [2.65, 2.73, 2.73, 2.73, 2.73, 2.73, 2.74, 2.74, 2.88, 2.88, 2.95]}, "guest_Voronoi_volume_A3": 15.9, "largest_move_of_the_host_A": 0.16, "guest_Bader_charge_e": 0.86, "segregation_energy_eV": -0.31}}, {"form": "in place of Rh, 0.5 Å from the plane", "such_places_per_nm2": 11.31, "r²SCAN": {"site_without_the_guest": {"neighbours": "10 Rh at a mean 2.65 Å", "Voronoi_volume_A3": 14.6}, "guest_to_neighbours_A": {"Rh": [2.62, 2.62, 2.69, 2.69, 2.73, 2.73, 2.74, 2.74, 2.75, 2.78]}, "guest_Voronoi_volume_A3": 15.6, "largest_move_of_the_host_A": 0.1, "guest_Bader_charge_e": 0.86, "segregation_energy_eV": -0.28}}, {"form": "in place of Rh, 1.4 Å from the plane", "such_places_per_nm2": 11.31, "r²SCAN": {"site_without_the_guest": {"neighbours": "11 Rh at a mean 2.65 Å", "Voronoi_volume_A3": 13.8}, "guest_to_neighbours_A": {"Rh": [2.63, 2.63, 2.66, 2.67, 2.7, 2.73, 2.73, 2.74, 2.74, 2.76, 2.76]}, "guest_Voronoi_volume_A3": 14.7, "largest_move_of_the_host_A": 0.1, "guest_Bader_charge_e": 0.88, "segregation_energy_eV": -0.11}}, {"form": "in place of Rh, 3.6 Å from the plane", "such_places_per_nm2": 11.31, "r²SCAN": {"site_without_the_guest": {"neighbours": "12 Rh at a mean 2.69 Å", "Voronoi_volume_A3": 13.7}, "guest_to_neighbours_A": {"Rh": [2.7, 2.7, 2.7, 2.7, 2.72, 2.73, 2.73, 2.74, 2.74, 2.76, 2.76, 2.82]}, "guest_Voronoi_volume_A3": 14.4, "largest_move_of_the_host_A": 0.07, "guest_Bader_charge_e": 0.9, "segregation_energy_eV": 0.01}}, {"form": "in place of Rh, 2.8 Å from the plane (the tightest site)", "such_places_per_nm2": 11.31, "r²SCAN": {"site_without_the_guest": {"neighbours": "12 Rh at a mean 2.68 Å", "Voronoi_volume_A3": 13.6}, "guest_to_neighbours_A": {"Rh": [2.68, 2.69, 2.72, 2.72, 2.72, 2.72, 2.73, 2.73, 2.73, 2.74, 2.76, 2.76]}, "guest_Voronoi_volume_A3": 14.3, "largest_move_of_the_host_A": 0.05, "guest_Bader_charge_e": 0.9, "segregation_energy_eV": 0.15}}], "lowest_form": {"segregation_energy_eV": {"r²SCAN": -0.31, "PBEsol": -0.38, "RPBE": -0.31}, "agreement": "The methods agree on the sign. In r²SCAN, PBEsol and RPBE the boundary binds the guest. They span 0.07 eV, or 18% of the largest."}, "cohesion": {"method": "The cell is parted at the weakest cut that was found for the clean boundary (others may be as weak) by 13 Å of vacuum, with a dipole correction, and relaxed. The change in the work of separation is the guest's energy on the faces less that in its lowest form at the boundary (Rice and Wang's measure), so a positive one strengthens it and a negative one embrittles it. This is ideal brittle parting, with no plasticity, and it matters only as far as the guest gathers there. r²SCAN relaxed 4 of the potential's forms on the faces.", "lab_check": "This sort passed its lab check, of the sign of a guest's effect on cohesion in metals. Most of those measurements are loose, and the size of the change is unchecked.", "with_the_guest_in_its_lowest_form_on_or_just_under_either_face": {"form": "in place of Rh, 0.3 Å beyond the outermost plane of a face", "r²SCAN": {"site_without_the_guest": {"neighbours": "7 Rh at a mean 2.64 Å"}, "guest_to_neighbours_A": {"Rh": [2.74, 2.75, 2.76, 2.81, 2.81, 2.81, 2.81]}, "largest_move_of_the_host_A": 0.07, "guest_Bader_charge_e": 0.52, "change_in_work_function_eV": -0.07, "segregation_energy_eV": -1.68}, "change_in_work_of_separation_eV_per_guest": {"r²SCAN": -1.38, "PBEsol": -1.47, "RPBE": -1.22}, "at_this_coverage": {"r²SCAN": {"J_m2": -0.31, "percent_of_the_clean_work": -7.4}}, "agreement": "The methods agree on the sign. In r²SCAN, PBEsol and RPBE it lowers the work of separation of the boundary. They span 0.25 eV, or 17% of the largest."}, "with_the_guest_left_where_that_cut_finds_it": {"form": "in place of Rh, 1.0 Å beneath the outermost plane of a face, though open to the vacuum", "r²SCAN": {"site_without_the_guest": {"neighbours": "10 Rh at a mean 2.69 Å"}, "guest_off_that_site_A": 0.38, "guest_to_neighbours_A": {"Rh": [2.6, 2.69, 2.69, 2.74, 2.74, 2.84, 2.84, 2.98, 3.03, 3.03]}, "largest_move_of_the_host_A": 0.16, "guest_Bader_charge_e": 0.74, "change_in_work_function_eV": -0.04, "segregation_energy_eV": -0.93}, "change_in_work_of_separation_eV_per_guest": {"r²SCAN": -0.62, "PBEsol": -0.6, "RPBE": -0.5}, "at_this_coverage": {"r²SCAN": {"J_m2": -0.14, "percent_of_the_clean_work": -3.3}}, "agreement": "The methods agree on the sign. In r²SCAN, PBEsol and RPBE it lowers the work of this parting, which isn't the easiest. They span 0.12 eV, or 19% of the largest."}}, "structure": {"about": "The lowest form at the boundary, relaxed in r²SCAN, in Å, from the guest outwards. The boundary is normal to z.", "cell": [[5.375, 6.583, 0.0], [-5.375, 6.583, 0.0], [0.0, 0.0, 25.238]], "atoms": "Sn 0.00 0.00 0.00; Rh 0.00 2.28 1.36; Rh 2.72 -0.08 -0.17; Rh -2.72 -0.08 -0.17; Rh 0.00 -1.26 2.42; Rh -1.36 2.14 -1.02; Rh 1.36 2.14 -1.02; Rh 1.37 -2.32 0.46; Rh -1.37 -2.32 0.46; Rh -1.34 -0.09 -2.55; Rh 1.35 -0.09 -2.55; Rh 0.00 -2.30 -1.85; Rh -1.34 0.94 3.16; Rh 1.35 0.94 3.16; Rh 2.67 2.16 1.30; Rh -2.68 2.16 1.30; Rh 2.68 -1.19 2.37; Rh -2.69 -1.19 2.37; Rh 0.00 2.09 -3.34; Rh -2.68 -2.27 -1.85; Rh 2.68 -2.27 -1.85; Rh -1.35 4.30 0.45; Rh 1.35 4.30 0.45; Rh 0.00 -4.42 1.29; Rh 0.00 4.31 -1.84; Rh -4.03 -0.09 -2.54; Rh 4.03 -0.09 -2.54; Rh -2.69 2.09 -3.34; Rh 2.69 2.09 -3.34; Rh 1.35 -4.49 -1.00; Rh -1.34 -4.49 -1.00; Rh 0.00 -0.10 -4.86; Rh -1.34 -2.30 -4.15; Rh 1.34 -2.30 -4.15; Rh 0.00 3.17 3.84; Rh 1.35 -1.25 4.66; Rh -1.35 -1.25 4.66; Rh 0.00 -3.45 3.84; Rh -4.03 0.94 3.15; Rh 4.03 0.94 3.15; Rh 0.00 0.96 5.46; Rh 2.70 -0.10 -4.87; Rh -2.70 -0.10 -4.87; Rh 0.00 -4.50 -3.34; Rh 2.69 3.16 3.81; Rh -2.69 3.16 3.81; Rh 0.00 5.39 2.36; Rh -1.34 4.28 -4.15; Rh 1.35 4.28 -4.15; Rh -2.69 0.96 5.46; Rh 2.69 0.96 5.46; Rh -1.34 2.09 -5.66; Rh 1.34 2.09 -5.66; Rh 4.03 -1.24 4.65; Rh -4.03 -1.25 4.65; Rh 0.00 6.52 -0.14; Rh 0.00 -2.31 -6.47; Rh -1.35 3.15 6.17; Rh 1.35 3.15 6.17; Rh 0.00 -1.24 6.98; Rh -1.34 -3.44 6.18; Rh 1.35 -3.44 6.18; Rh -1.34 -0.12 -7.16; Rh 1.34 -0.12 -7.16; Rh -1.34 -4.49 -5.66; Rh 1.34 -4.49 -5.66; Rh -2.69 -2.31 -6.47; Rh 2.69 -2.31 -6.47; Rh -2.69 -1.24 6.98; Rh 2.69 -1.24 6.98; Rh 0.00 4.27 -6.47; Rh 0.00 -5.63 5.46; Rh -1.34 0.95 7.78; Rh 1.35 0.95 7.78; Rh 0.00 6.49 -4.86; Rh -4.03 -0.12 -7.16; Rh 4.03 -0.12 -7.16; Rh 0.00 2.08 -7.99; Rh -2.68 2.08 -7.99; Rh 2.69 2.08 -7.99; Rh 0.00 5.34 6.98; Rh -4.03 0.95 7.77; Rh 4.03 0.95 7.77; Rh 0.00 3.16 8.49; Rh 0.00 -3.43 8.50; Rh 0.00 -4.51 -7.99; Rh -1.34 -2.34 -8.83; Rh 1.35 -2.34 -8.83; Rh -2.69 3.16 8.50; Rh 2.69 3.16 8.50; Rh 0.00 -0.12 -9.45; Rh -1.34 -1.23 9.30; Rh 1.34 -1.23 9.30; Rh -2.69 -0.12 -9.45; Rh 2.69 -0.12 -9.45; Rh -1.34 4.24 -8.83; Rh 1.35 4.24 -8.83; Rh 0.00 0.96 10.10; Rh -4.03 -1.23 9.30; Rh 4.03 -1.23 9.30; Rh -2.69 0.96 10.10; Rh 2.69 0.96 10.10; Rh -1.34 2.01 -10.27; Rh 1.35 2.01 -10.27; Rh -1.34 -4.57 -10.27; Rh 1.35 -4.57 -10.27; Rh -1.34 3.15 10.80; Rh 1.34 3.15 10.80; Rh -1.34 -3.43 10.80; Rh 1.35 -3.43 10.80; Rh 0.00 6.47 -9.45; Rh -1.34 -1.28 -11.33; Rh 1.35 -1.28 -11.33; Rh 0.00 -5.62 10.10; Rh 0.00 -1.22 11.62; Rh -2.69 -1.22 11.63; Rh 2.69 -1.22 11.63; Rh -4.03 -1.28 -11.33; Rh 4.03 -1.28 -11.33; Rh 0.00 3.17 -12.15; Rh -1.34 0.95 12.47; Rh 1.35 0.95 12.47; Rh 0.00 -3.41 -12.15; Rh 0.00 5.36 11.63; Rh -2.69 3.17 -12.15; Rh 2.69 3.17 -12.15; Rh -4.03 0.95 12.47; Rh 4.03 0.95 12.47"}, "run_times": ["relaxations with the learned potential PET-MAD, which propose the guest's sites, 3 runs (108 to 128 atoms): 141 to 301 s each on 16 vCPUs (AMD EPYC).", "r²SCAN relaxation, 11 runs (108 to 128 atoms): 100 to 736 s each on 8 vCPUs (AMD EPYC, Intel Xeon).", "r²SCAN single point, with a search for lower electronic states, in the DFT code, 3 runs (108 to 128 atoms): 31 to 144 s each on one H200.", "PBEsol stresses of the perfect crystal, for its lattice, in the DFT code (1 atoms): 6 s on 16 vCPUs (AMD EPYC).", "PBEsol single point, with a search for lower electronic states, in the DFT code, 2 runs (108 atoms): 144 to 252 s each on 8 vCPUs (AMD EPYC).", "RPBE stresses of the perfect crystal, for its lattice, in the DFT code (1 atoms): 5 s on 16 vCPUs (AMD EPYC).", "RPBE single point, with a search for lower electronic states, in the DFT code, 2 runs (108 atoms): 247 to 410 s each on 8 vCPUs (AMD EPYC).", "r²SCAN single point, with a search for lower electronic states, in the DFT code, 8 runs (128 to 129 atoms): 778 to 3,648 s each on 16 vCPUs (AMD EPYC, Intel Xeon).", "PBEsol single point, with a search for lower electronic states, in the DFT code, 2 runs (128 atoms): 377 to 897 s each on 16 vCPUs (AMD EPYC, Intel Xeon).", "PBEsol single point, with a search for lower electronic states, in the DFT code (128 atoms): 25 s on one H200.", "RPBE single point, with a search for lower electronic states, in the DFT code, 2 runs (128 atoms): 503 to 710 s each on 16 vCPUs (Intel Xeon).", "RPBE single point, with a search for lower electronic states, in the DFT code (128 atoms): 21 s on one H200.", "r²SCAN relaxation, 5 runs (128 to 129 atoms): 306 to 689 s each on 16 vCPUs (AMD EPYC, Intel Xeon).", "r²SCAN relaxation (128 atoms): 16 s on one H100.", "r²SCAN single point, with a search for lower electronic states, in the DFT code, in which at least one calculation stopped for want of memory (128 atoms): 3,250 s on 16 vCPUs (Intel Xeon).", "r²SCAN single point, with a search for lower electronic states, in the DFT code (128 atoms): 188 s on one H100.", "PBEsol single point, with a search for lower electronic states, in the DFT code, 2 runs (128 atoms): 30 s each on one H100.", "RPBE single point, with a search for lower electronic states, in the DFT code, 2 runs (128 atoms): 32 to 35 s each on one H100."]}